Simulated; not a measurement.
{"property": "nucleation of a metal on a surface: a small cluster, flat against heaped", "metal": "Sn", "atoms": 3, "substrate": "monolayer 1T-PtSe₂", "series": ["Sn clusters on monolayer 1T-PtSe₂, by the number of atoms", "Clusters of 3 atoms on monolayer 1T-PtSe₂, by the metal", "Clusters of 3 Sn atoms, by the substrate"], "slab": "It's one free-standing layer. Its cell has 48 atoms.", "method": "Plane-wave PAW DFT, with a dipole correction, a 2×2 k-mesh and 0.03 eV of Gaussian smearing, from which the energies are extrapolated to none. r²SCAN+rVV10 (cutoff 570 eV) chose the structures. PBEsol (420 eV) and rev-vdW-DF2 (420 eV) relaxed those again wherever they give a value, with no wider search. Each of these has its own lattice constant. In the DFT code each final energy had a search for lower electronic states with collinear spins, which doesn't try every magnetic order. There is no spin–orbit, zero-point or thermal term, and no vibrations were calculated. The free atom is in each method's lowest state, which needn't be the real atom's.", "search": "The learned potentials PET-MAD-S v1.6.0 and PET-OMat-S v1.0.0 (with D3) and a third one relaxed 370 random, grown and altered starts, and any that split or came within 4.3 Å of its periodic image was dropped. r²SCAN+rVV10 at 450 eV on a 1×1 k-mesh shifted off Γ began to relax 14 of their low structures, and went on with 8, of which 3 had the full settings. A potential also chose some of the relaxations' steps, but every structure here ends on DFT's own forces (at most 0.06 eV/Å, or 0.08 in the other relaxed methods).", "definitions": "A cluster is heaped if an atom sits on top of others, or stands over 1.2 Å above one and clearly further from the slab, so an upright one counts. Any other is called flat, and can be tilted, puckered or even three-dimensional. Either may be a saddle. One under which a bond of the slab has parted counts apart, as reacted. Reactions, alloying and defects weren't searched for. But for their difference, the energies are of the lower of flat and heaped, and a positive binding is a gain.", "known_errors": "This method missed our own marks against measurements. In r²SCAN+rVV10, dimers' binding on metals had a median error of 47% (0.09 eV; always guessing the measured median gives 34%), too strong in 6 of 14, with the right sign in 10 of 11 changes over 0.1 eV. Lone atoms' binding, nearly all on metals, had a median error of 26% (0.53 eV; always guessing the measured median gives 15%), too strong in 21 of 26, with the right sign in 48 of 62 changes over 0.1 eV. Whether the flat cluster of six is the lower gave the observed wetting in 50 of 59 pairs, and wrongly said 'wets' in 9 and 'does not wet' in 0, while guessing that metals alone are wetted gets 50. No nitride, silica or passivated face was among these. A search of twice the effort from another seed, on 25 random pairs of this sort, ended over 0.1 eV lower for 8 of 129 structures and as much higher for 1 (by at most 1.2 eV, or 11% of that one's binding against free atoms). It found 6 forms that the first hadn't, and missed 3. With a denser mesh (and a metal one layer thicker) or a wider sheet, the binding per atom of 12 clusters of four against free atoms moved by at most 0.09 eV (2%). Heaped less flat moved by at most 0.11 eV (10% of its mean size), but for one case whose new search missed the lowest heap, by 2.0 eV.", "doubts": ["Some of these results are doubtful; see the notes after them."], "energies_eV": {"heaped less flat, for the whole cluster (positive if flat is lower)": {"r²SCAN+rVV10": 0.4, "PBEsol": 0.17, "rev-vdW-DF2": 0.25}, "binding per atom, against lone adatoms": {"r²SCAN+rVV10": 0.87, "PBEsol": 0.69, "rev-vdW-DF2": 0.67}, "binding of the last atom, against a lone adatom": {"r²SCAN+rVV10": 1.54, "PBEsol": 1.28, "rev-vdW-DF2": 1.2}, "binding per atom, against free atoms": {"r²SCAN+rVV10": 2.5, "PBEsol": 2.67, "rev-vdW-DF2": 2.51}}, "agreement_on_the_sign": {"heaped less flat, for the whole cluster (positive if flat is lower)": "all 3 methods agree", "binding per atom, against lone adatoms": "all 3 methods agree"}, "structures_in_r²SCAN+rVV10": {"surface_cell_ang": [[14.74, 0.0], [7.37, 12.76]], "flat": {"shape": "planar", "raised_atoms": 0, "distances_between_neighbours_ang": [3.0, 3.0, 3.0], "each_atom's_nearest_in_the_slab_ang": ["Se 2.66", "Se 2.66", "Se 2.66"], "heights_over_the_clean_slab's_highest_atom_but_H_ang": [2.56, 2.56, 2.57], "largest_move_of_a_slab_atom_but_H_ang": 0.14, "bader_charge_e": 0.54, "atoms'_Hirshfeld_moments_muB": [0.0, 0.0, 0.0], "moment_of_the_cell_muB": 0.0, "highest_filled_and_lowest_empty_level_on_the_mesh_from_the_vacuum_eV": [-4.95, -4.58], "binding_within_the_cluster_lifted_off_and_frozen_eV": 5.46, "binding_of_that_frozen_cluster_to_the_slab_eV": 2.04, "distance_to_its_periodic_image_ang": 11.7, "atoms_from_its_middle_ang": ["Sn -0.03 -1.73 0.00", "Sn -1.48 0.90 0.00", "Sn 1.52 0.84 0.01"], "nearest_slab_atoms_ang": ["Se 0.02 -2.04 -2.64", "Se -1.76 1.06 -2.64", "Se 1.81 1.05 -2.63"]}, "heaped": {"shape": "planar", "raised_atoms": 1, "distances_between_neighbours_ang": [2.76, 2.76, 3.19], "each_atom's_nearest_in_the_slab_ang": ["Se 4.66", "Se 2.88, Se 3.05", "Se 2.90, Se 3.03, Se 3.26"], "heights_over_the_clean_slab's_highest_atom_but_H_ang": [4.3, 2.26, 2.24], "largest_move_of_a_slab_atom_but_H_ang": 0.11, "bader_charge_e": 0.61, "atoms'_Hirshfeld_moments_muB": [0.0, 0.0, 0.0], "moment_of_the_cell_muB": 0.0, "highest_filled_and_lowest_empty_level_on_the_mesh_from_the_vacuum_eV": [-4.98, -4.49], "binding_within_the_cluster_lifted_off_and_frozen_eV": 5.51, "binding_of_that_frozen_cluster_to_the_slab_eV": 1.59, "distance_to_its_periodic_image_ang": 11.5, "atoms_from_its_middle_ang": ["Sn 0.55 -0.30 1.36", "Sn -1.07 -1.23 -0.67", "Sn 0.52 1.54 -0.69"], "nearest_slab_atoms_ang": ["Se -1.22 0.66 -2.83", "Se 2.44 0.69 -2.89", "Se 0.59 -2.51 -2.89", "Se 0.56 3.91 -2.92", "Se -3.14 -2.50 -2.92"]}}, "lone_adatom": {"binding_against_the_free_atom_eV": {"r²SCAN+rVV10": 1.63, "PBEsol": 1.98, "rev-vdW-DF2": 1.84}, "in_r²SCAN+rVV10": {"each_atom's_nearest_in_the_slab_ang": ["Se 2.68, Se 2.69, Pt 3.07, Se 3.07"], "heights_over_the_clean_slab's_highest_atom_but_H_ang": [1.83], "largest_move_of_a_slab_atom_but_H_ang": 0.14, "bader_charge_e": 0.72, "atoms'_Hirshfeld_moments_muB": [0.0], "moment_of_the_cell_muB": 0.0, "highest_filled_and_lowest_empty_level_on_the_mesh_from_the_vacuum_eV": [-4.39, -4.31]}}, "free_atom's_unpaired_electrons": {"r²SCAN+rVV10": 2.0, "PBEsol": 2.0, "rev-vdW-DF2": 2.0, "HSE06+D3(BJ)": 2.0}, "clean_slab_in_r²SCAN+rVV10": {"band_edges_from_the_vacuum_on_a_3x3_mesh_through_Gamma_eV": [-5.95, -4.36]}, "other_runs": "Those of the lone adatom, the clean slab and the other references are in this pair's record of two atoms, and each smaller cluster's in its own.", "notes_on_the_results": {"doubts": ["The program questioned the state or energy of the flat cluster of 2 in HSE06+D3(BJ) (excitonic_instability), the free atom in PBEsol (fractionally_occupied_shell) and the free atom in rev-vdW-DF2 (fractionally_occupied_shell)."]}, "run_times": ["relaxations with a learned potential, and not DFT, 4 runs (51 atoms): 1 to 8 s each on one shared H100.", "search for a cluster's structures on the learned potential PET-MAD-S v1.6.0 (51 atoms): 211 s on 8 vCPUs (Intel Xeon).", "search for a cluster's structures on the learned potential PET-OMat-S v1.0.0 (51 atoms): 211 s on 8 vCPUs (AMD EPYC).", "r²SCAN+rVV10 points of a first look at a cluster, in the DFT code, 6 runs (51 atoms): 12 to 13 s each on one H100.", "r²SCAN+rVV10 points of a first look at a cluster (first steps chosen on PET-MAD-S v1.6.0, corrected to them), in the DFT code, 3 runs (51 atoms): 19 to 34 s each on one H100.", "r²SCAN+rVV10 points of a first look at a cluster (first steps chosen on PET-OMat-S v1.0.0, corrected to them), in the DFT code, 5 runs (51 atoms): 17 to 18 s each on one H100.", "r²SCAN+rVV10 points that relax a cluster (first steps chosen on PET-OMat-S v1.0.0, corrected to them), in the DFT code, 3 runs (51 atoms): 13 to 15 s each on one H100.", "r²SCAN+rVV10 points that relax a cluster, in the DFT code, 5 runs (51 atoms): 11 to 29 s each on one H100.", "r²SCAN+rVV10 points that relax a cluster, with the search for lower states (first steps chosen on PET-OMat-S v1.0.0, corrected to them), in the DFT code, 2 runs (51 atoms): 37 to 39 s each on one H100.", "r²SCAN+rVV10 points that relax a cluster, with the search for lower states, in the DFT code (51 atoms): 33 s on one H100.", "PBEsol points that relax a cluster, with the search for lower states (first steps chosen on PET-OMat-S v1.0.0, corrected to them), in the DFT code (51 atoms): 23 s on one H100.", "rev-vdW-DF2 points that relax a cluster, with the search for lower states (first steps chosen on PET-OMat-S v1.0.0, corrected to them), in the DFT code (51 atoms): 28 s on one H100.", "r²SCAN+rVV10 single points of a cluster lifted off its slab, with the search for lower states, in the DFT code, 2 runs (3 atoms): 10 to 13 s each on one H100.", "PBEsol points that relax a cluster, with the search for lower states, in the DFT code (51 atoms): 17 s on one H100.", "rev-vdW-DF2 points that relax a cluster, with the search for lower states, in the DFT code (51 atoms): 19 s on one H100."]}